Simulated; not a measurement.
{"property": "the binding of an adsorbed atom to a step, and its effect on the step's energy", "crystal": "hcp Ru", "terrace": "(0001)", "step": "the B step (close-packed, with a triangular microfacet)", "guest": "O", "series": ["Adsorbed atoms at the B step (close-packed, with a triangular microfacet) on Ru(0001), by the guest", "O adsorbed at steps, by the surface and its step"], "method": "Plane-wave PAW DFT in VASP 6.6.1, in r²SCAN+rVV10, PBEsol and RPBE, with the datasets O and Ru (made for PBE), a cutoff of 400 eV and 0.3 eV of first-order Methfessel–Paxton smearing, from which the energies are extrapolated to none. In rVV10, b is 11.95. PBEsol relaxed the atoms, keeping their symmetry, until no force passed 0.020 eV/Å, with rough real-space projectors and 5 k-points in the whole zone. Each method's energy is a single point on that structure, stretched to the method's own bulk lattice, on 9 k-points in PBEsol and as dense a mesh in the others. The runs have no spin. There is no spin–orbit, zero-point or thermal term. No reconstruction was tried, though some real faces and edges have one. The slab is a (01-19) vicinal face of 138 atoms, about 5 layers thick with its lowest 69 atoms held, whose terraces are 10.5 Å wide on average, between A and B steps in turn. It has one guest in each 8.1 Å along the steps. All sites share that cell and k-mesh, and the single points have a dipole correction.", "definitions": "The guest was relaxed from 4 hollow, bridge and top sites in the terrace's middle, and from 7 at the step: the hollows beside its edge or its foot, which is the lower terrace's first bare row, and the edge's bridges and tops. Of those starts, 1 was stopped after at most 15 steps, while still moving and over 0.5 eV above the lowest at the same place. Starts that ended alike are listed once, and one that slid to a repeat of a terrace's site nearer to a step is left out, though it can lie lower. Up to three sites at each place, within 0.15 eV of its lowest, then had each method's single point. No vibrations were calculated, so some sites may be saddles. Sites under the surface, at kinks or in place of a host's atom weren't tried, and may lie lower. The binding is the lowest energy in the terrace's middle less the lowest at the step, so a positive one means that the guest gathers at steps. The ratio of occupancies is the Boltzmann factor of that alone, for dilute guests in equilibrium. The change in the step's energy is for moving one guest from the terraces to each 8.1 Å of step. Distances are PBEsol's, with the edge and the terrace's plane taken at the unrelaxed sites, and neighbours' coordinates are along the step, across it towards the lower terrace, and up from the terrace. A change in the work function is from the clean slab's, is converged only to about 0.04 eV, and is left out where a run's density hadn't settled enough for that.", "known_errors": "This method missed our check against 30 observations of whether a guest gathers at steps, which asked it to beat always guessing steps. The sign of r²SCAN+rVV10's binding was right in 27 of the 29 that it was run on, and PBEsol's and RPBE's in 28 of 30, exactly as many as by that guess. Every wrong sign was that of a binding within about 0.06 eV of zero, and r²SCAN+rVV10's for Fe in Pt compared unlike magnetic states. The test is weak: only two of the observed guests stay on terraces, several were seen as rows and not as single atoms, and it doesn't test the binding's size. Those counts are for our usual k-mesh. On a denser one, r²SCAN+rVV10's binding of S on Cu(100) goes from just under zero to 0.02 eV, which makes that sign wrong too. The cell's size is the largest numerical error that we found. In PBEsol tests of guests on Cu, Mo and Ru, terraces about 1.5 times as wide moved the binding by 0.01 to 0.12 eV, which is 5 to 40% of those over 0.1 eV. From five to seven layers, that of Cu in Mo ranged from 0.30 to 0.35 eV. From five to eight, that of In in Cu fell from 0.13 to 0.09 eV, though on a denser k-mesh only from 0.11 to 0.10. Denser meshes moved four guests' bindings by at most 0.02 eV (17%), but that of S on a thinner slab of Cu(100) from 0.03 to 0.06 eV. For 40 guests on Cu and Ag that we chose for their sensitivity to the mesh, one 1.4 times as dense each way as our usual one moved the bindings by a median of 0.03 eV and by at most 0.05 eV, and those over 0.1 eV by 4 to 30%. On Al, a mesh 1.7 times as dense each way as our usual one moved them by up to 0.05 eV, which took that of Ag from 0.25 to 0.20 eV (20%). Relaxing in each method moved those of In and O on Cu, which have no spin, by under 0.01 eV (5%). In r²SCAN+rVV10 it lowered that of Mo in Cu, whose moment differs between methods, by 0.03 eV (19%). Randomly moved starts found no lower site in four cases.", "binding_to_the_step_eV": {"r²SCAN+rVV10": 0.08, "PBEsol": 0.09, "RPBE": 0.19}, "agreement": "The methods agree on its sign, and their range is 97% of their mean.", "lowest_at_the_step": {"r²SCAN+rVV10": "site 3", "PBEsol": "site 3", "RPBE": "site 3"}, "check_of_the_k_mesh": "On the relaxations' mesh, which is about 1.5 times as coarse each way, PBEsol's binding changes by +1 meV (1%), and its energies relative to the terrace by up to 1 meV. The values' own mesh usually errs by much less.", "log10_of_the_ratio_of_the_best_step_site's_occupancy_to_the_best_terrace_site's": {"25 °C": {"r²SCAN+rVV10": 1.3, "PBEsol": 1.5, "RPBE": 3.3}, "200 °C": {"r²SCAN+rVV10": 0.8, "PBEsol": 0.9, "RPBE": 2.1}, "400 °C": {"r²SCAN+rVV10": 0.6, "PBEsol": 0.7, "RPBE": 1.4}}, "change_in_the_step's_energy_at_this_coverage_meV_per_ang": {"r²SCAN+rVV10": -10, "PBEsol": -11, "RPBE": -24}, "clean_A_and_B_steps_mean_energy_from_thicker_slabs_meV_per_ang": {"r²SCAN+rVV10": 229, "PBEsol": 230, "RPBE": 187}, "sites": [{"site": 1, "place": "on the terrace, in an hcp hollow", "nearest_atoms": "3 Ru of the terrace at 1.98 Å", "above_the_terrace's_plane_ang": 1.12, "energy_relative_to_the_lowest_on_the_terrace_eV": {"r²SCAN+rVV10": 0.0, "PBEsol": 0.0, "RPBE": 0.0}, "neighbours_from_the_guest_ang": ["Ru 0.00 -1.65 -1.09", "Ru 1.41 0.82 -1.12", "Ru -1.41 0.82 -1.12", "Ru 0.00 -0.01 -3.25"]}, {"site": 2, "place": "on the terrace, in an fcc hollow", "nearest_atoms": "3 Ru of the terrace at 2.01 to 2.04 Å", "above_the_terrace's_plane_ang": 1.34, "energy_above_this_place's_lowest_in_the_relaxations_eV": {"PBEsol": 0.45}}, {"site": 3, "place": "at the step", "nearest_atoms": "2 Ru of the edge at 1.88 Å", "beyond_the_edge_ang": 0.55, "above_the_edge_ang": 1.03, "energy_relative_to_the_lowest_on_the_terrace_eV": {"r²SCAN+rVV10": -0.08, "PBEsol": -0.09, "RPBE": -0.19}, "neighbours_from_the_guest_ang": ["Ru -1.41 -0.64 -1.07", "Ru 1.41 -0.64 -1.07", "Ru 0.00 -2.94 -1.12", "Ru 0.00 0.25 -3.18"]}, {"site": 4, "place": "at the step, in an fcc hollow", "nearest_atoms": "2 Ru of the edge at 2.01 Å and 1 Ru of the terrace at 2.05 Å", "beyond_the_edge_ang": -0.74, "above_the_edge_ang": 1.31, "energy_above_this_place's_lowest_in_the_relaxations_eV": {"PBEsol": 0.22}}, {"site": 5, "place": "at the step, in an hcp hollow", "nearest_atoms": "2 Ru of the terrace at 1.99 Å and 1 Ru of the edge at 2.00 Å", "beyond_the_edge_ang": -1.57, "above_the_edge_ang": 1.13, "energy_above_this_place's_lowest_in_the_relaxations_eV": {"PBEsol": 0.43}}, {"site": 6, "place": "at the step, in an hcp hollow", "nearest_atoms": "2 Ru of the terrace at 1.98 Å and 1 Ru of the foot at 2.03 Å", "beyond_the_edge_ang": 2.45, "above_the_edge_ang": -0.94, "energy_above_this_place's_lowest_in_the_relaxations_eV": {"PBEsol": 0.56}}, {"site": 7, "place": "at the step", "nearest_atoms": "2 Ru of the edge at 1.98 Å and 1 Ru of the foot at 2.09 Å", "beyond_the_edge_ang": 1.28, "above_the_edge_ang": 0.04, "energy_above_this_place's_lowest_in_the_relaxations_eV": {"PBEsol": 0.64}}, {"site": 8, "place": "at the step", "nearest_atoms": "1 Ru of the edge at 1.70 Å", "beyond_the_edge_ang": 0.85, "above_the_edge_ang": 1.5, "energy_above_this_place's_lowest_in_the_relaxations_eV": {"PBEsol": 1.03}}, {"site": 9, "place": "at the step", "nearest_atoms": "1 Ru of the edge at 2.04 Å, 1 Ru of the terrace at 2.04 Å and 2 Ru of the foot at 2.16 Å", "beyond_the_edge_ang": 1.76, "above_the_edge_ang": -0.65, "energy_above_this_place's_lowest_in_the_relaxations_eV": {"PBEsol": 1.08}}], "clean_slab_in_PBEsol": {"work_function_eV": 4.86, "atom_of_the_terrace": {"neighbours_within_3.1_ang": 9, "filled_d_states'_centre_relative_to_the_Fermi_level_eV": -2.71}, "atom_of_the_foot": {"neighbours_within_3.1_ang": 11, "filled_d_states'_centre_relative_to_the_Fermi_level_eV": -3.09}, "atom_of_the_edge": {"neighbours_within_3.1_ang": 7, "filled_d_states'_centre_relative_to_the_Fermi_level_eV": -2.6}}, "bulk_lattices_ang": {"r²SCAN+rVV10": {"a": 2.701, "c": 4.253}, "PBEsol": {"a": 2.687, "c": 4.235}, "RPBE": {"a": 2.728, "c": 4.299}}, "run_times": ["r²SCAN+rVV10 fit of a bulk lattice, in VASP (2 atoms): 517 s on 16 vCPUs (AMD EPYC).", "PBEsol fit of a bulk lattice, in VASP (2 atoms): 189 s on 16 vCPUs (AMD EPYC).", "RPBE fit of a bulk lattice, in VASP (2 atoms): 158 s on 16 vCPUs (AMD EPYC).", "PBEsol relaxation of a slab, in VASP, 17 runs (46 to 139 atoms): 730 to 6,488 s each on 32 vCPUs (AMD EPYC, Intel Xeon).", "PBEsol relaxation of a slab, in VASP, which ended unfinished, 3 runs (139 atoms): 3,679 to 6,169 s each on 32 vCPUs (AMD EPYC, Intel Xeon).", "PBEsol single point of a slab, in VASP, 5 runs (138 to 139 atoms): 2,370 to 4,052 s each on 32 vCPUs (AMD EPYC).", "r²SCAN+rVV10 single point of a slab, in VASP, 3 runs (139 atoms): 3,194 to 4,388 s each on 32 vCPUs (AMD EPYC, Intel Xeon).", "RPBE single point of a slab, in VASP, 3 runs (139 atoms): 2,251 to 3,099 s each on 32 vCPUs (AMD EPYC, Intel Xeon)."]}